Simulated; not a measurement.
{"material": "amorphous Si₈₉Sc₁₁ oxide", "family": "silicate, aluminate and oxynitride glasses", "design": {"Al": 0, "Mg": 0, "Sr": 0, "La": 0, "Y": 0, "Sc": 11, "Ta": 0, "Ti": 0, "nitrogen": 0}, "nominal_atomic_percent": {"Si": 30.22, "Sc": 3.73, "O": 66.04}, "method": "One small cell of this glass, which a learned potential quenched from the melt. r²SCAN in the DFT code relaxed the atoms without spin, in a cell whose volume the potential had set, and HSE06 was run on the result. A gap lies between a cell's highest filled and lowest empty levels at Γ, so tail and defect states count. The formation energy is from the elements' crystals and O₂ and N₂ molecules, with no correction. The quench is many orders of magnitude faster than any real melt's, and the glass has no hydrogen or pores, so a deposited film may be denser or lighter. This composition may crystallise or unmix when it is really melted.", "check_against_measurements": "None of these values has been checked against measurements.", "atoms_in_the_cell": {"O": 54, "Sc": 4, "Si": 24}, "shows_crystalline_order": false, "formation_energy_ev_per_atom": -3.026, "r2scan_gap_ev": 4.933, "hse06_gap_ev": 6.272, "relaxation": {"converged": true, "steps": 8, "energy_change_ev": -0.093, "largest_force_left_ev_per_angstrom": 0.051}, "structure_from_the_learned_potential": {"cubic_cell_side_angstrom": 10.695, "positions_angstrom": {"O": [[1.482, 7.677, 3.899], [5.576, 5.903, 4.894], [0.365, 6.314, 10.68], [9.747, 10.272, 7.695], [7.719, 8.618, 10.607], [6.132, 10.079, 7.108], [7.565, 6.006, 0.511], [8.954, 6.753, 9.135], [7.804, 9.735, 2.338], [3.217, 0.924, 1.547], [0.702, 0.274, 1.641], [1.547, 3.399, 8.585], [5.868, 2.98, 5.406], [3.404, 5.185, 7.612], [4.853, 2.185, 3.087], [10.683, 8.495, 5.929], [6.882, 7.522, 3.301], [2.353, 6.514, 1.669], [5.673, 4.144, 10.518], [2.262, 2.823, 3.179], [0.402, 3.719, 4.85], [8.075, 0.992, 6.27], [1.141, 0.14, 6.085], [2.986, 0.508, 4.142], [4.032, 9.446, 8.645], [2.132, 10.26, 10.291], [2.701, 5.24, 10.018], [4.181, 7.444, 3.26], [9.852, 4.24, 9.4], [7.484, 3.536, 1.383], [5.979, 0.469, 4.72], [2.455, 2.432, 5.796], [9.613, 2.13, 1.954], [0.778, 5.879, 8.203], [2.927, 4.772, 4.842], [5.071, 1.259, 8.713], [7.745, 9.321, 5.032], [1.42, 9.103, 8.052], [2.57, 9.096, 1.971], [10.15, 2.136, 7.743], [9.044, 4.31, 3.373], [5.948, 4.366, 7.617], [0.138, 1.948, 10.314], [8.723, 4.207, 5.995], [6.609, 0.378, 0.376], [5.678, 5.44, 2.242], [9.541, 8.199, 3.542], [3.705, 0.296, 6.651], [9.169, 0.055, 0.311], [7.521, 2.15, 3.538], [7.836, 1.752, 8.612], [6.226, 6.898, 9.195], [2.587, 7.734, 9.986], [10.217, 6.138, 4.919]], "Sc": [[7.322, 3.214, 6.862], [5.019, 5.379, 9.01], [4.585, 4.605, 5.915], [6.323, 1.968, 10.013]], "Si": [[7.766, 10.022, 0.737], [10.682, 7.626, 4.56], [7.589, 7.125, 10.001], [0.061, 2.917, 9.035], [2.088, 4.918, 8.488], [0.397, 9.667, 6.939], [1.973, 3.522, 4.642], [9.743, 4.61, 4.832], [5.565, 6.575, 3.449], [10.256, 5.828, 9.334], [2.552, 0.817, 5.687], [8.98, 1.012, 7.679], [4.758, 10.66, 7.825], [7.983, 8.674, 3.542], [6.045, 1.977, 4.147], [6.98, 10.5, 5.793], [8.463, 3.041, 2.587], [3.329, 1.619, 2.987], [2.165, 10.438, 1.198], [2.655, 7.689, 2.77], [2.547, 9.148, 9.205], [10.24, 1.104, 0.881], [1.977, 6.494, 0.122], [6.563, 4.839, 1.023]]}}, "structure_relaxed_by_dft": {"cubic_cell_side_angstrom": 10.695, "positions_angstrom": {"O": [[1.473, 7.675, 3.89], [5.527, 5.916, 4.89], [0.344, 6.268, 0.007], [9.745, 10.287, 7.687], [7.671, 8.637, 10.609], [6.126, 10.038, 7.103], [7.575, 6.045, 0.546], [8.954, 6.783, 9.151], [7.849, 9.733, 2.354], [3.287, 0.878, 1.566], [0.744, 0.35, 1.605], [1.522, 3.424, 8.543], [5.861, 3.003, 5.411], [3.403, 5.186, 7.598], [4.845, 2.202, 3.116], [10.685, 8.497, 5.931], [6.853, 7.542, 3.315], [2.349, 6.498, 1.671], [5.703, 4.173, 10.511], [2.243, 2.763, 3.175], [0.398, 3.654, 4.866], [8.036, 1.005, 6.305], [1.146, 0.147, 6.079], [3.016, 0.476, 4.163], [4.038, 9.361, 8.633], [2.201, 10.303, 10.272], [2.706, 5.255, 9.999], [4.161, 7.472, 3.247], [9.826, 4.259, 9.349], [7.487, 3.575, 1.393], [5.982, 0.486, 4.733], [2.505, 2.427, 5.778], [9.581, 2.124, 1.915], [0.782, 5.909, 8.22], [2.909, 4.758, 4.789], [5.08, 1.167, 8.767], [7.757, 9.329, 5.042], [1.411, 9.132, 8.063], [2.504, 9.082, 1.945], [10.125, 2.155, 7.692], [9.085, 4.32, 3.361], [5.943, 4.346, 7.619], [0.096, 1.967, 10.262], [8.731, 4.206, 5.982], [6.675, 0.427, 0.44], [5.667, 5.463, 2.241], [9.522, 8.146, 3.567], [3.707, 0.301, 6.692], [9.223, 0.002, 0.3], [7.524, 2.182, 3.549], [7.857, 1.738, 8.672], [6.225, 6.881, 9.199], [2.508, 7.749, 10.009], [10.283, 6.108, 4.951]], "Sc": [[7.32, 3.242, 6.833], [5.034, 5.366, 8.994], [4.544, 4.61, 5.886], [6.32, 1.943, 10.022]], "Si": [[7.806, 10.022, 0.754], [10.687, 7.612, 4.57], [7.581, 7.132, 10.018], [0.034, 2.94, 8.981], [2.087, 4.94, 8.472], [0.397, 9.683, 6.935], [1.975, 3.491, 4.624], [9.773, 4.587, 4.826], [5.537, 6.593, 3.447], [10.247, 5.844, 9.334], [2.574, 0.809, 5.698], [8.965, 1.016, 7.695], [4.76, 10.59, 7.841], [7.982, 8.664, 3.559], [6.049, 1.992, 4.159], [6.971, 10.498, 5.801], [8.464, 3.062, 2.578], [3.342, 1.588, 3.006], [2.184, 10.454, 1.18], [2.635, 7.683, 2.755], [2.543, 9.143, 9.209], [10.246, 1.121, 0.845], [1.952, 6.472, 0.128], [6.569, 4.871, 1.03]]}}, "run_times": ["a learned potential's quench at 7 K/ps in LAMMPS, 4 melts to a run, 4 runs (398 to 400 atoms): 3,763 to 4,886 s each on 4 vCPUs (AMD EPYC).", "a learned potential's quench of 6 small cells in LAMMPS (80 atoms): 263 s on 4 vCPUs (AMD EPYC).", "r²SCAN relaxation, 6 runs (80 to 82 atoms): 25 to 117 s each on 16 vCPUs (AMD EPYC).", "r²SCAN single point, 6 runs (80 to 82 atoms): 6 to 13 s each on 16 vCPUs (AMD EPYC).", "HSE06 single point, 6 runs (80 to 82 atoms): 15 to 21 s each on 16 vCPUs (AMD EPYC)."]}